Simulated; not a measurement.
{"material": "I4₁/amd TaBO₄(100) on Fm-3m Rb₂Te(110)", "family": "junctions of semiconductors and insulators", "design": {"substrate": "Rb2Te", "film": "TaBO4", "fit": 1}, "method": "One abrupt interface between two stoichiometric slabs in vacuum, at 0 K, with the film strained to the substrate. Indices are on the axes of each space group's standard setting. Each crystal was relaxed beforehand in r²SCAN+rVV10 in VASP. The learned potential PET-MAD ranked its faces and endings, and with D3 chose the arrangement, and but for magnetic metals and some other magnets set the film's thinning and inner displacements and each slab's far face, which DFT holds as they are. r²SCAN+rVV10 in our DFT code (PAW, 480 eV, dipole correction) relaxed up to 6 Å on each side of the interface, and the same atoms of each slab alone, for up to three pairs of endings. The values are those of the pair with the highest work of separation less the cost of its two cuts, which is the potential's less what the bare slabs gain in DFT. Band edges are those of the unstrained bulk crystals in HSE06, plus any spin–orbit shift from r²SCAN in VASP, lined up by the atoms' potentials in each slab's middle, and followed to the interface along any field there.", "check_against_measurements": {"summary": "The valence offsets were compared with published measurements on 103 pairs, whatever face was measured, and the conduction offsets on 40, many of them derived from measured gaps. They were 0.91 and 0.93 eV off (root mean square). Half of the valence offsets were within 0.38 eV, but 19 missed by over 1 eV, and the worst by 3.9 eV. Sorted afterwards, those with a face that is said to be made neutral by a partly filled plane, or with a warning of a field, did no better than predicting no change, and those with a gap of over 6 eV were about 1.2 eV off. The work and the dipole are unchecked. About a fifth of the library was added after this comparison: most of its magnets, ordered alloys and semimetals, every crystal of over 24 atoms, and those with Pr, Nd or a noble gas.", "properties": {"valence offset": {"bar": "missed, with a mean error in a change of 0.92 eV, against a bar of 0.35 and 1.76 for predicting no change", "least_change_taken_as_resolved": "0.95 eV"}, "conduction offset": {"bar": "missed, with a mean error in a change of 0.70 eV, against a bar of 0.35 and 1.42 for predicting no change", "least_change_taken_as_resolved": "0.95 eV"}}}, "known_limit": "Our DFT code often warns that a k-mesh, which is shifted off Γ, lacks the crystal's symmetry. For 107 bulk crystals with that warning, the HSE06 gaps were within 0.1 eV of VASP's. Its effect on the slabs is untested.", "warnings": ["Nothing tests how far the two crystals would react in time, or whether this interface could be grown. Other faces, endings or oxygen contents can give very different values."], "substrate": {"formula": "Rb2Te", "space_group": "Fm-3m", "lattice_lengths_A": [8.488, 8.488, 8.488], "face": "(110)", "cells_in_the_ending": 1, "outer_planes_before_relaxing": "Rb₂Te, Rb₂Te at 3.0 Å", "on_the_relaxed_bare_face": "each element's outermost atom lies at a depth of 0.0 Å for Rb and 0.1 Å for Te", "hse06_gap_eV": 2.52, "r2scan_rvv10_gap_without_spin_orbit_coupling_eV": 2.21, "spin_orbit_coupling_included": true, "bare_ionisation_energy_eV": 4.2, "bare_electron_affinity_eV": 1.68}, "film": {"formula": "TaBO4", "space_group": "I4_1/amd", "lattice_lengths_A": [6.203, 6.203, 5.486], "face": "(100)", "cells_in_the_ending": 1, "outer_planes_before_relaxing": "O₂, Ta₂B₂O₄ at 1.1 Å, O₂ at 2.2 Å", "on_the_relaxed_bare_face": "each element's outermost atom lies at a depth of 0.0 Å for O, 0.9 Å for B and 1.1 Å for Ta", "note": "The lattice lengths are the unstrained crystal's, and the bare levels the strained film's.", "hse06_gap_eV": 5.29, "r2scan_rvv10_gap_without_spin_orbit_coupling_eV": 4.11, "spin_orbit_coupling_included": true, "bare_ionisation_energy_eV": 9.02, "bare_electron_affinity_eV": 3.73}, "fit": "3 cells of TaBO₄(100) on 2 of Rb₂Te(110), with [010] along [1-10], in 101.9 Å² and 252 atoms; the film is strained by +3.1% and −3.2% in the plane and −0.5% along its normal", "values": {"valence_offset_eV": -2.39, "conduction_offset_eV": 0.39, "work_of_separation_J_per_m2": 0.65, "shortest_distance_across_A": 2.63, "interface_dipole_eV": 2.43, "alignment": "straddling (type I), with the lower conduction edge in Rb₂Te and the higher valence edge in Rb₂Te"}, "standard_errors": {}, "definitions": {"valence_offset_eV": "The film's valence edge less the substrate's.", "conduction_offset_eV": "The film's conduction edge less the substrate's.", "work_of_separation_J_per_m2": "The energy to part the interface into two relaxed slabs, with the film still strained.", "shortest_distance_across_A": "The shortest distance between an atom of the substrate and one of the film.", "interface_dipole_eV": "How far joining raises the film's levels against the substrate's, from where a common vacuum level puts them."}, "search": ["the learned potential PET-MAD, with D3's dispersion, relaxed 32 placings, and has a work of separation of 0.67 J/m² for this one", "Rb₂Te ends, before relaxing and in one cell of its face, in Rb₂Te, Rb₂Te at 3.0 Å", "TaBO₄ ends, before relaxing and in one cell of its face, in O₂, Ta₂B₂O₄ at 1.1 Å, O₂ at 2.2 Å"], "other_endings": [], "bonding": "shortest distance across 2.63 Å (O–Rb, the film's atom first); contacts within 1.17 times their covalent radii and 0.7 Å of both atoms' shortest: O–Rb 9.8 per nm² at 2.63–2.97 Å, Ta–Te 3.9 per nm² at 3.24–3.35 Å, B–Rb 2.0 per nm² at 3.34 Å", "structure": {"cell_A": [[6.002, 0.0, 0.0], [0.0, 16.977, 0.0], [0.0, 0.0, 48.0]], "symbols": "Rb Rb Te Rb Rb Te Rb Rb Te Rb Rb Te Rb Rb Te Rb Rb Te Rb Rb Te Rb Rb Te Rb Rb Te Rb Rb Te Rb Rb Te Rb Rb Te O O Ta Ta B B O O O O O O O O Ta Ta B B O O O O O O O O Ta Ta B B O O O O O O O O Ta Ta B B O O O O O O O O Ta Ta B B O O O O O O O O Ta Ta B B O O O O O O O O Ta Ta B B O O O O O O O O Ta Ta B B O O O O O O O O Ta Ta B B O O O O O O O O Ta Ta B B O O O O O O O O Ta Ta B B O O O O O O O O Ta Ta B B O O O O O O O O Ta Ta B B O O O O O O O O Ta Ta B B O O O O O O O O Ta Ta B B O O O O O O O O Ta Ta B B O O O O O O O O Ta Ta B B O O O O O O O O Ta Ta B B O O O O O O", "substrate_atoms": 36, "positions_from_the_learned_potential_A": [[6.0, 6.22, 6.75], [6.0, 2.26, 6.74], [2.99, 4.24, 6.87], [3.0, 2.11, 9.77], [3.0, 6.38, 9.76], [5.99, 16.98, 9.64], [0.0, 6.37, 12.72], [0.0, 2.12, 12.72], [3.0, 4.24, 12.72], [3.0, 2.12, 15.72], [3.0, 6.37, 15.72], [0.0, 0.0, 15.72], [5.97, 6.48, 18.94], [0.01, 2.1, 18.85], [2.99, 4.25, 18.85], [3.0, 1.36, 21.57], [2.98, 7.07, 21.58], [0.26, 15.83, 21.96], [6.0, 14.71, 6.75], [6.0, 10.75, 6.74], [2.99, 12.73, 6.87], [3.0, 10.6, 9.77], [3.0, 14.87, 9.76], [5.99, 8.49, 9.64], [0.0, 14.85, 12.72], [0.0, 10.61, 12.72], [3.0, 12.73, 12.72], [3.0, 10.61, 15.72], [3.0, 14.85, 15.72], [0.0, 8.49, 15.72], [0.04, 14.73, 18.63], [5.96, 10.74, 18.62], [3.0, 12.73, 18.44], [2.66, 11.18, 21.66], [3.31, 14.21, 21.66], [5.72, 9.55, 21.93], [1.49, 15.14, 41.26], [4.5, 15.91, 41.25], [4.49, 11.88, 40.13], [1.49, 13.51, 40.13], [1.49, 10.54, 40.33], [4.5, 14.85, 40.33], [0.43, 11.6, 40.33], [5.55, 13.79, 40.33], [2.55, 11.6, 40.33], [3.43, 13.79, 40.34], [4.49, 15.76, 39.03], [1.49, 15.29, 39.03], [4.49, 12.4, 38.2], [1.5, 12.99, 38.2], [1.49, 14.83, 37.09], [4.5, 10.56, 37.09], [4.49, 13.38, 37.08], [1.5, 12.01, 37.08], [3.41, 14.37, 37.08], [2.58, 11.02, 37.08], [5.58, 14.37, 37.08], [0.41, 11.02, 37.08], [1.5, 12.97, 35.98], [4.49, 12.42, 35.98], [1.48, 15.25, 35.11], [4.51, 15.8, 35.11], [4.5, 11.99, 34.0], [1.49, 13.4, 34.0], [1.49, 10.55, 34.0], [4.5, 14.84, 34.0], [0.42, 11.55, 34.0], [5.57, 13.84, 34.0], [2.58, 11.55, 34.0], [3.41, 13.84, 34.01], [4.5, 15.8, 32.89], [1.48, 15.25, 32.89], [4.48, 12.42, 32.03], [1.51, 12.97, 32.03], [1.49, 14.82, 30.92], [4.49, 10.57, 30.92], [4.49, 13.38, 30.92], [1.49, 12.01, 30.92], [3.42, 14.38, 30.91], [2.57, 11.01, 30.91], [5.58, 14.38, 30.92], [0.4, 11.01, 30.92], [1.5, 12.97, 29.8], [4.49, 12.42, 29.81], [1.48, 15.25, 28.94], [4.51, 15.8, 28.94], [4.49, 11.99, 27.82], [1.5, 13.4, 27.82], [1.49, 10.55, 27.83], [4.5, 14.84, 27.83], [0.4, 11.54, 27.79], [5.58, 13.85, 27.79], [2.57, 11.54, 27.86], [3.42, 13.85, 27.85], [4.45, 15.83, 26.71], [1.54, 15.23, 26.71], [4.4, 12.42, 25.86], [1.59, 12.96, 25.86], [1.46, 14.77, 24.73], [4.52, 10.62, 24.73], [4.48, 13.35, 24.66], [1.51, 12.04, 24.66], [3.44, 14.46, 24.5], [2.55, 10.93, 24.5], [5.56, 14.38, 24.82], [0.43, 11.01, 24.81], [1.48, 13.01, 23.63], [4.5, 12.38, 23.63], [1.49, 3.82, 41.26], [4.5, 4.59, 41.25], [4.49, 0.56, 40.13], [1.49, 2.19, 40.13], [1.49, 16.2, 40.33], [4.5, 3.53, 40.33], [0.43, 0.28, 40.33], [5.55, 2.47, 40.33], [2.55, 0.28, 40.33], [3.43, 2.47, 40.34], [4.49, 4.44, 39.03], [1.49, 3.97, 39.03], [4.49, 1.08, 38.2], [1.5, 1.67, 38.2], [1.49, 3.51, 37.09], [4.5, 16.22, 37.09], [4.49, 2.06, 37.08], [1.5, 0.69, 37.08], [3.41, 3.05, 37.08], [2.58, 16.68, 37.08], [5.58, 3.05, 37.08], [0.41, 16.68, 37.08], [1.5, 1.65, 35.98], [4.49, 1.1, 35.98], [1.48, 3.93, 35.11], [4.51, 4.48, 35.11], [4.5, 0.67, 34.0], [1.49, 2.08, 34.0], [1.49, 16.21, 34.0], [4.5, 3.52, 34.0], [0.42, 0.23, 34.0], [5.57, 2.52, 34.0], [2.58, 0.23, 34.0], [3.41, 2.52, 34.01], [4.5, 4.48, 32.89], [1.48, 3.93, 32.89], [4.48, 1.1, 32.03], [1.51, 1.65, 32.03], [1.49, 3.5, 30.92], [4.49, 16.23, 30.92], [4.49, 2.07, 30.92], [1.49, 0.69, 30.92], [3.42, 3.06, 30.91], [2.57, 16.67, 30.91], [5.58, 3.06, 30.92], [0.4, 16.67, 30.92], [1.5, 1.65, 29.8], [4.49, 1.1, 29.81], [1.48, 3.93, 28.94], [4.51, 4.48, 28.94], [4.49, 0.67, 27.83], [1.5, 2.07, 27.87], [1.5, 16.2, 27.83], [4.5, 3.5, 27.86], [0.41, 0.23, 27.81], [5.59, 2.53, 27.82], [2.57, 0.23, 27.87], [3.41, 2.53, 27.88], [4.46, 4.49, 26.74], [1.53, 3.93, 26.74], [4.43, 1.16, 25.88], [1.6, 1.66, 25.92], [1.5, 3.43, 24.86], [4.55, 16.32, 24.75], [4.5, 2.05, 24.66], [1.52, 0.73, 24.7], [3.44, 3.14, 24.54], [2.57, 16.67, 24.54], [5.56, 3.12, 24.7], [0.44, 16.72, 24.91], [1.45, 1.77, 23.71], [4.56, 1.08, 23.66], [1.49, 9.48, 41.26], [4.5, 10.25, 41.25], [4.49, 6.22, 40.13], [1.49, 7.85, 40.13], [1.49, 4.88, 40.33], [4.5, 9.19, 40.33], [0.43, 5.94, 40.33], [5.55, 8.13, 40.33], [2.55, 5.94, 40.33], [3.43, 8.13, 40.34], [4.49, 10.1, 39.03], [1.49, 9.63, 39.03], [4.49, 6.74, 38.2], [1.5, 7.33, 38.2], [1.49, 9.17, 37.09], [4.5, 4.9, 37.09], [4.49, 7.72, 37.08], [1.5, 6.35, 37.08], [3.41, 8.71, 37.08], [2.58, 5.36, 37.08], [5.58, 8.71, 37.08], [0.41, 5.36, 37.08], [1.5, 7.31, 35.98], [4.49, 6.76, 35.98], [1.48, 9.59, 35.11], [4.51, 10.14, 35.11], [4.5, 6.33, 34.0], [1.49, 7.74, 34.0], [1.49, 4.9, 34.0], [4.5, 9.18, 34.0], [0.42, 5.89, 34.0], [5.57, 8.18, 34.0], [2.58, 5.89, 34.0], [3.41, 8.18, 34.01], [4.5, 10.14, 32.89], [1.48, 9.59, 32.89], [4.48, 6.76, 32.03], [1.51, 7.31, 32.03], [1.49, 9.16, 30.92], [4.49, 4.91, 30.92], [4.49, 7.73, 30.92], [1.49, 6.35, 30.92], [3.42, 8.72, 30.91], [2.57, 5.35, 30.91], [5.58, 8.72, 30.92], [0.4, 5.35, 30.92], [1.5, 7.31, 29.8], [4.49, 6.76, 29.81], [1.48, 9.59, 28.94], [4.51, 10.14, 28.94], [4.49, 6.35, 27.87], [1.5, 7.74, 27.84], [1.49, 4.91, 27.87], [4.49, 9.19, 27.83], [0.4, 5.88, 27.82], [5.58, 8.19, 27.81], [2.57, 5.88, 27.88], [3.41, 8.19, 27.87], [4.44, 10.16, 26.71], [1.54, 9.56, 26.71], [4.39, 6.75, 25.91], [1.55, 7.26, 25.88], [1.44, 9.07, 24.76], [4.49, 4.98, 24.86], [4.47, 7.68, 24.7], [1.48, 6.36, 24.67], [3.41, 8.73, 24.54], [2.54, 5.28, 24.54], [5.54, 8.67, 24.9], [0.42, 5.3, 24.71], [1.43, 7.33, 23.66], [4.53, 6.64, 23.7]], "relaxed_positions_A": [[6.0, 6.22, 6.75], [6.0, 2.26, 6.74], [2.99, 4.24, 6.87], [3.0, 2.11, 9.77], [3.0, 6.38, 9.76], [5.99, 16.98, 9.64], [0.0, 6.37, 12.72], [0.0, 2.12, 12.72], [3.0, 4.24, 12.72], [3.0, 2.12, 15.72], [3.0, 6.37, 15.72], [0.0, 0.0, 15.72], [5.98, 6.44, 18.9], [0.01, 2.07, 18.87], [3.0, 4.24, 18.89], [2.99, 1.34, 21.57], [3.0, 7.08, 21.57], [0.26, 15.83, 21.93], [6.0, 14.71, 6.75], [6.0, 10.75, 6.74], [2.99, 12.73, 6.87], [3.0, 10.6, 9.77], [3.0, 14.87, 9.76], [5.99, 8.49, 9.64], [0.0, 14.85, 12.72], [0.0, 10.61, 12.72], [3.0, 12.73, 12.72], [3.0, 10.61, 15.72], [3.0, 14.85, 15.72], [0.0, 8.49, 15.72], [0.03, 14.7, 18.58], [5.96, 10.76, 18.58], [2.99, 12.73, 18.45], [2.65, 11.2, 21.65], [3.34, 14.2, 21.66], [5.73, 9.56, 21.92], [1.49, 15.14, 41.27], [4.5, 15.91, 41.27], [4.49, 11.88, 40.14], [1.49, 13.51, 40.14], [1.49, 10.54, 40.35], [4.5, 14.85, 40.34], [0.43, 11.6, 40.35], [5.55, 13.79, 40.35], [2.55, 11.6, 40.35], [3.43, 13.79, 40.35], [4.49, 15.76, 39.05], [1.49, 15.29, 39.05], [4.49, 12.4, 38.22], [1.5, 12.99, 38.22], [1.49, 14.83, 37.1], [4.5, 10.56, 37.1], [4.49, 13.38, 37.1], [1.5, 12.01, 37.1], [3.41, 14.37, 37.09], [2.58, 11.02, 37.09], [5.58, 14.37, 37.09], [0.41, 11.02, 37.1], [1.5, 12.97, 35.99], [4.49, 12.42, 35.99], [1.48, 15.25, 35.13], [4.51, 15.8, 35.13], [4.5, 11.99, 34.02], [1.49, 13.4, 34.02], [1.49, 10.56, 34.02], [4.5, 14.84, 34.02], [0.42, 11.55, 34.01], [5.57, 13.84, 34.01], [2.58, 11.55, 34.02], [3.41, 13.84, 34.02], [4.5, 15.8, 32.91], [1.48, 15.25, 32.91], [4.48, 12.42, 32.04], [1.51, 12.97, 32.04], [1.49, 14.82, 30.93], [4.49, 10.57, 30.93], [4.49, 13.39, 30.93], [1.49, 12.01, 30.93], [3.42, 14.38, 30.93], [2.57, 11.01, 30.93], [5.58, 14.38, 30.93], [0.4, 11.01, 30.94], [1.5, 12.97, 29.82], [4.49, 12.42, 29.82], [1.48, 15.25, 28.96], [4.51, 15.8, 28.96], [4.49, 12.0, 27.83], [1.5, 13.4, 27.83], [1.49, 10.55, 27.84], [4.49, 14.84, 27.84], [0.4, 11.54, 27.8], [5.58, 13.85, 27.8], [2.57, 11.54, 27.87], [3.42, 13.85, 27.87], [4.45, 15.84, 26.72], [1.55, 15.23, 26.72], [4.39, 12.43, 25.87], [1.6, 12.96, 25.87], [1.47, 14.76, 24.74], [4.52, 10.63, 24.74], [4.48, 13.36, 24.67], [1.5, 12.03, 24.67], [3.45, 14.47, 24.51], [2.54, 10.92, 24.51], [5.57, 14.38, 24.85], [0.42, 11.01, 24.84], [1.48, 13.02, 23.65], [4.51, 12.37, 23.65], [1.49, 3.82, 41.27], [4.5, 4.59, 41.27], [4.49, 0.56, 40.14], [1.49, 2.19, 40.14], [1.49, 16.2, 40.35], [4.5, 3.53, 40.34], [0.43, 0.28, 40.35], [5.55, 2.47, 40.35], [2.55, 0.28, 40.35], [3.43, 2.48, 40.35], [4.49, 4.44, 39.05], [1.49, 3.97, 39.05], [4.49, 1.08, 38.22], [1.5, 1.68, 38.22], [1.49, 3.51, 37.1], [4.5, 16.22, 37.1], [4.49, 2.06, 37.1], [1.5, 0.69, 37.1], [3.41, 3.06, 37.09], [2.58, 16.68, 37.09], [5.58, 3.05, 37.09], [0.41, 16.68, 37.1], [1.5, 1.66, 35.99], [4.49, 1.1, 35.99], [1.48, 3.93, 35.13], [4.51, 4.48, 35.13], [4.5, 0.67, 34.02], [1.49, 2.08, 34.02], [1.49, 16.22, 34.02], [4.5, 3.52, 34.02], [0.42, 0.23, 34.01], [5.57, 2.52, 34.01], [2.58, 0.23, 34.02], [3.41, 2.53, 34.02], [4.5, 4.49, 32.91], [1.48, 3.93, 32.91], [4.48, 1.1, 32.04], [1.51, 1.65, 32.04], [1.49, 3.5, 30.93], [4.49, 16.23, 30.93], [4.49, 2.07, 30.93], [1.49, 0.69, 30.93], [3.42, 3.06, 30.93], [2.57, 16.67, 30.93], [5.58, 3.06, 30.93], [0.4, 16.67, 30.94], [1.5, 1.66, 29.82], [4.49, 1.1, 29.82], [1.48, 3.93, 28.96], [4.51, 4.48, 28.96], [4.49, 0.67, 27.84], [1.5, 2.07, 27.88], [1.5, 16.2, 27.84], [4.49, 3.51, 27.88], [0.41, 0.23, 27.83], [5.59, 2.53, 27.83], [2.58, 0.23, 27.88], [3.41, 2.53, 27.89], [4.46, 4.5, 26.75], [1.53, 3.92, 26.75], [4.43, 1.17, 25.89], [1.6, 1.66, 25.93], [1.5, 3.44, 24.86], [4.54, 16.33, 24.75], [4.5, 2.06, 24.67], [1.51, 0.73, 24.72], [3.45, 3.14, 24.54], [2.57, 16.66, 24.55], [5.56, 3.13, 24.71], [0.44, 16.72, 24.93], [1.45, 1.79, 23.73], [4.55, 1.08, 23.67], [1.49, 9.48, 41.27], [4.5, 10.25, 41.27], [4.49, 6.22, 40.14], [1.49, 7.85, 40.14], [1.49, 4.88, 40.35], [4.5, 9.19, 40.34], [0.43, 5.94, 40.35], [5.55, 8.13, 40.35], [2.55, 5.94, 40.35], [3.43, 8.13, 40.35], [4.49, 10.1, 39.05], [1.49, 9.63, 39.05], [4.49, 6.74, 38.22], [1.5, 7.33, 38.22], [1.49, 9.17, 37.1], [4.5, 4.9, 37.1], [4.49, 7.72, 37.1], [1.5, 6.35, 37.1], [3.41, 8.72, 37.09], [2.58, 5.36, 37.09], [5.58, 8.71, 37.09], [0.41, 5.37, 37.1], [1.5, 7.31, 35.99], [4.49, 6.76, 35.99], [1.48, 9.59, 35.13], [4.51, 10.14, 35.13], [4.5, 6.33, 34.02], [1.49, 7.74, 34.02], [1.49, 4.9, 34.02], [4.5, 9.18, 34.02], [0.42, 5.89, 34.01], [5.57, 8.18, 34.01], [2.58, 5.89, 34.02], [3.41, 8.18, 34.02], [4.5, 10.14, 32.91], [1.48, 9.59, 32.91], [4.48, 6.76, 32.04], [1.51, 7.31, 32.04], [1.49, 9.16, 30.93], [4.49, 4.91, 30.93], [4.49, 7.73, 30.93], [1.49, 6.35, 30.93], [3.42, 8.72, 30.93], [2.57, 5.35, 30.93], [5.58, 8.72, 30.93], [0.4, 5.35, 30.94], [1.5, 7.31, 29.82], [4.49, 6.76, 29.82], [1.48, 9.59, 28.96], [4.51, 10.14, 28.96], [4.49, 6.35, 27.88], [1.5, 7.74, 27.84], [1.49, 4.91, 27.88], [4.49, 9.19, 27.84], [0.4, 5.88, 27.83], [5.58, 8.19, 27.83], [2.58, 5.88, 27.89], [3.41, 8.19, 27.88], [4.44, 10.17, 26.72], [1.54, 9.55, 26.72], [4.39, 6.76, 25.93], [1.56, 7.25, 25.89], [1.44, 9.06, 24.75], [4.49, 4.98, 24.86], [4.48, 7.68, 24.72], [1.48, 6.36, 24.67], [3.42, 8.73, 24.55], [2.54, 5.27, 24.54], [5.55, 8.67, 24.93], [0.43, 5.29, 24.71], [1.44, 7.34, 23.68], [4.54, 6.63, 23.73]], "largest_force_eV_per_A": 0.065}, "run_times": ["structure search with the learned potential PET-MAD and D3 (252 atoms): 1,310 s on 16 vCPUs (AMD EPYC).", "r²SCAN+rVV10 potentials and edges of a bulk crystal in our DFT code, 2 runs (3 to 12 atoms): 4 to 7 s each on 16 vCPUs (AMD EPYC).", "HSE06 band edges of a bulk crystal in our DFT code, 2 runs (3 to 12 atoms): 5 to 8 s each on 16 vCPUs (AMD EPYC).", "r²SCAN+rVV10 relaxation of a slab in our DFT code, 3 runs (36 to 252 atoms): 23 to 1,340 s each on 16 vCPUs (AMD EPYC).", "r²SCAN+rVV10 single point of a slab in our DFT code, 3 runs (36 to 252 atoms): 16 to 265 s each on 16 vCPUs (AMD EPYC)."]}